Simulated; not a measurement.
{"series": "Wet etching by H₃O⁺ (hydrolysis), with 3 further water molecules: Ge(OH)₃ bound to a bridge or a halogen", "what_changes": "the group that leaves", "about": "These values are gathered from the members' own records, and the series may have further members that aren't given here. A pair of members is compared in the methods that have both. The methods disagree on it if two put it in opposite orders, each by more than any stated margin, and it's otherwise too close to tell if one is within that margin. Signs are counted likewise. A percentage is null where the mean size is within the margin. Agreement between methods doesn't show that they're right.", "quantities": [{"quantity": "the free-energy barrier at 25 °C, in kJ/mol, as the largest rise from the separate reactants, their complex or an intermediate", "methods_and_checks": ["Each cluster is a free molecule, whose name gives the bond that breaks after a dash, or as atoms 1 and 2 of its SMILES, and one step's rate isn't a film's etch rate. The functionals' values are def2-TZVPD single points by PySCF 2.15.1, in SMD water unless another continuum is named, on B3LYP-D4's structures, which a learned potential proposed, and with B3LYP-D4's vibrations. Any CCSD(T) is Psi4 1.11's DLPNO, with MP2's correction to the basis limit and ωB97M-V's solvation. The separate reactants are the cluster alone, and the etchant with its waters, each at 1 mol/L but for water, which is pure. Every method's barrier is along the path whose top is the lowest found by ωB97M-V, though it may start from a minimum beside that path, and every method's highest free energy is on that same path, which needn't be the lowest by the other methods. These calculations missed their check against measurements. ωB97M-V's barriers are 13 kJ/mol (17%) off on average for molecules in water, and order 49 of 53 clearly different pairs rightly, but its differences are about as far off as the measured ones are large. Against films' etch rates it's 27 kJ/mol (30%) off for Si, Ge and their compounds, and 44 (54%) too low for metals' oxides. It orders only 24 of 35 clear pairs of films rightly, and wrongly makes nitride faster than silica in dilute HF, and Ge slower than Si in H₂O₂.", {"for": ["Ge(OH)₃–OH", "Ge(OH)₃–OGe(OH)₃", "Ge(OH)₃–OSi(OH)₃", "Ge(OH)₃–OGeH₃", "Ge(OH)₃–SGeH₃", "Ge(OH)₃–F", "Ge(OH)₃–Cl"], "about": "H₃O⁺ has to stay beside the bond, and one of its own few waters attacks, so its barrier is probably higher than in a bath. "}, "Water's own path also runs in such a bath, so a barrier above water's doesn't mean that this etchant slows the step."], "members": [{"member": "Ge(OH)₃–OH", "note": "Associative.", "PBE0-D3(BJ)": 45.6, "r²SCAN-D4": 37.0, "LC-ωPBE-D3(BJ)": 50.9, "ωB97M-V in C-PCM": 46.6}, {"member": "Ge(OH)₃–OGe(OH)₃", "note": "Associative.", "PBE0-D3(BJ)": 52.9, "LC-ωPBE-D3(BJ)": 58.8, "ωB97M-V in C-PCM": 66.8}, {"member": "Ge(OH)₃–OSi(OH)₃", "note": "Associative.", "PBE0-D3(BJ)": 62.9, "r²SCAN-D4": 56.8, "LC-ωPBE-D3(BJ)": 71.2, "ωB97M-V in C-PCM": 72.7}, {"member": "Ge(OH)₃–OGeH₃", "note": "Associative.", "PBE0-D3(BJ)": 52.5, "r²SCAN-D4": 45.3, "LC-ωPBE-D3(BJ)": 58.0}, {"member": "Ge(OH)₃–NHGeH₃", "note": "Associative.", "ωB97M-V": 48.1, "PBE0-D3(BJ)": 43.5, "r²SCAN-D4": 41.4, "LC-ωPBE-D3(BJ)": 44.3, "ωB97M-V in C-PCM": 54.5}, {"member": "Ge(OH)₃–SGeH₃", "note": "Associative.", "PBE0-D3(BJ)": 100.0, "r²SCAN-D4": 88.2, "LC-ωPBE-D3(BJ)": 105.4, "ωB97M-V in C-PCM": 104.2}, {"member": "Ge(OH)₃–F", "note": "Associative.", "PBE0-D3(BJ)": 66.6, "r²SCAN-D4": 56.2, "LC-ωPBE-D3(BJ)": 72.6, "ωB97M-V in C-PCM": 72.1}, {"member": "Ge(OH)₃–Cl", "note": "Associative.", "PBE0-D3(BJ)": 76.3, "r²SCAN-D4": 69.9, "LC-ωPBE-D3(BJ)": 82.7, "ωB97M-V in C-PCM": 89.4}]}, {"quantity": "the path's highest free energy above the separate reactants at 25 °C, in kJ/mol", "methods_and_checks": ["Each cluster is a free molecule, whose name gives the bond that breaks after a dash, or as atoms 1 and 2 of its SMILES, and one step's rate isn't a film's etch rate. The functionals' values are def2-TZVPD single points by PySCF 2.15.1, in SMD water unless another continuum is named, on B3LYP-D4's structures, which a learned potential proposed, and with B3LYP-D4's vibrations. Any CCSD(T) is Psi4 1.11's DLPNO, with MP2's correction to the basis limit and ωB97M-V's solvation. The separate reactants are the cluster alone, and the etchant with its waters, each at 1 mol/L but for water, which is pure. Every method's barrier is along the path whose top is the lowest found by ωB97M-V, though it may start from a minimum beside that path, and every method's highest free energy is on that same path, which needn't be the lowest by the other methods. These calculations missed their check against measurements. ωB97M-V's barriers are 13 kJ/mol (17%) off on average for molecules in water, and order 49 of 53 clearly different pairs rightly, but its differences are about as far off as the measured ones are large. Against films' etch rates it's 27 kJ/mol (30%) off for Si, Ge and their compounds, and 44 (54%) too low for metals' oxides. It orders only 24 of 35 clear pairs of films rightly, and wrongly makes nitride faster than silica in dilute HF, and Ge slower than Si in H₂O₂.", {"for": ["Ge(OH)₃–OH", "Ge(OH)₃–OGe(OH)₃", "Ge(OH)₃–OSi(OH)₃", "Ge(OH)₃–OGeH₃", "Ge(OH)₃–SGeH₃", "Ge(OH)₃–F", "Ge(OH)₃–Cl"], "about": "H₃O⁺ has to stay beside the bond, and one of its own few waters attacks, so its barrier is probably higher than in a bath. "}, "Water's own path also runs in such a bath, so a barrier above water's doesn't mean that this etchant slows the step."], "members": [{"member": "Ge(OH)₃–OH", "PBE0-D3(BJ)": 45.6, "r²SCAN-D4": 37.0, "LC-ωPBE-D3(BJ)": 50.9, "ωB97M-V in C-PCM": 46.6}, {"member": "Ge(OH)₃–OGe(OH)₃", "PBE0-D3(BJ)": 52.9, "LC-ωPBE-D3(BJ)": 58.8, "ωB97M-V in C-PCM": 66.8}, {"member": "Ge(OH)₃–OSi(OH)₃", "PBE0-D3(BJ)": 62.9, "r²SCAN-D4": 56.8, "LC-ωPBE-D3(BJ)": 71.2, "ωB97M-V in C-PCM": 72.7}, {"member": "Ge(OH)₃–OGeH₃", "PBE0-D3(BJ)": 52.5, "r²SCAN-D4": 45.3, "LC-ωPBE-D3(BJ)": 58.0}, {"member": "Ge(OH)₃–NHGeH₃", "ωB97M-V": 33.1, "PBE0-D3(BJ)": 28.6, "r²SCAN-D4": 22.9, "LC-ωPBE-D3(BJ)": 37.2, "ωB97M-V in C-PCM": 42.6}, {"member": "Ge(OH)₃–SGeH₃", "PBE0-D3(BJ)": 100.0, "r²SCAN-D4": 88.2, "LC-ωPBE-D3(BJ)": 105.4, "ωB97M-V in C-PCM": 104.2}, {"member": "Ge(OH)₃–F", "PBE0-D3(BJ)": 66.6, "r²SCAN-D4": 56.2, "LC-ωPBE-D3(BJ)": 72.6, "ωB97M-V in C-PCM": 72.1}, {"member": "Ge(OH)₃–Cl", "PBE0-D3(BJ)": 76.3, "r²SCAN-D4": 69.9, "LC-ωPBE-D3(BJ)": 82.7, "ωB97M-V in C-PCM": 89.4}]}]}